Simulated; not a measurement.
{"title": "F dissolved in MoSi₂, between its sites and at its vacancies", "series": ["F in silicides, at vacancies", "F in silicides, between the sites", "Light impurities in MoSi₂, at Mo vacancies", "Light impurities in MoSi₂, at Si vacancies", "Light impurities in MoSi₂, between the sites"], "method": "Plane-wave PAW DFT in VASP 6.6.1, in a neutral periodic cell of the ideal crystal, of fixed size, with no spin–orbit coupling. The supercells have no spin, though PBEsol tested the guest's main structures for a moment. The learned potentials PET-MAD-S 1.6 and PET-OMAD-S 1.0 proposed structures and shaped the optimiser's steps, and give none of the values. r²SCAN relaxed them with quicker settings: a coarse 2×2×2 k-mesh, a smearing of 0.2 eV, a cutoff of 400 eV, and softer PAW datasets, some with fewer semicore shells. Those also gave the guest's force constants, by central differences with the host held still. Its final energies are single points at 500 eV, with the recommended or harder datasets, on a 4×4×4 mesh in the coarse mesh's density (Harris's energy), extrapolated from a smearing of 0.1 eV to none. For those each structure was given any symmetry that it had within 0.1 Å, and stretched to those datasets' lattice, which was relaxed at 800 eV. r²SCAN+rVV10, PBEsol and RPBE gave single points at those structures on the coarse mesh, stretched to each one's own lattice (for r²SCAN+rVV10 only to first order, by the pressure), and take r²SCAN's correction for the mesh and its force constants. Each relaxed its own gases and elements.", "search": "Each potential relaxed the guest from starts all over the crystal and within 2.8 Å of each vacancy, and shook the lowest forms. Forms with a neighbour of another element in the vacancy, and the guest at that neighbour's site, were also sought. r²SCAN screened the unlike low ones by single points, and relaxed the likeliest. A lower form can be missed, and the guest meets no other defect or guest. Twenty random cases were searched again, harder and from another seed but with the same potentials. They gave no lower interstitial, and one trap that was 0.04 eV lower. ", "definitions": "A solution energy is that of putting one guest atom in the crystal, in the lowest form found, and is positive where that costs energy. It's static unless it has the zero-point energies, of the guest and the gas alone. At a vacancy the guest may take the empty site or lie beside it, and the removed atom joins its own pure element (body-centred cubic Mo; diamond-cubic Si), so those energies are lower in a crystal that is poor in that element, and the sites are not for one equilibrium. A binding energy is that gained when an interstitial guest meets a vacancy that is already there. A solubility is the guests per host atom in equilibrium with 1 bar of each named gas, for an ideal gas and guests that don't meet. Above about −2 it only says how far the guest's activity must fall for the solution to be dilute, and any compound that the guest forms with the host would cap it. Values at a temperature count the guest's own harmonic vibrations and its equivalent places, but not the host's vibrations, expansion, melting or changes of phase, which can be worth a decade or two. A relaxation volume is the defect's swelling of the crystal at a fixed shape: the rise in the cell's pressure times its volume, over the bulk modulus for an even scaling of the perfect crystal. A free crystal's can differ much where the crystal is anisotropic or its atoms shift under pressure, and a small one even in sign. The strain energy is roughly what the even swelling would release, and hasn't been taken off.", "known_errors": "We found no sound measurement for this sort of guest and host, so these values are unchecked. In tests, a still finer mesh moved solution and binding energies by up to 0.07 eV (6%) in eight cases, harder datasets at 600 eV by up to 0.04 eV (1%) in six, and a self-consistent density moved five solution energies by up to 0.03 eV (1%). Seventeen metals' vacancies were within 3% of a second program's. The fine mesh's own correction can be 0.6 eV (20 to 60%), so the other methods, which borrow it, aren't wholly independent. The cell's size wasn't tested. Relaxation volumes come from the coarse mesh, and were up to 12% off for five interstitials, and probably about 20% for copper's vacancy, though one doubtful test gave 50%.", "doubts": ["Some of these results are doubtful; see the notes after them."], "host": {"name": "MoSi₂", "structure": "tetragonal MoSi₂ type", "space_group": "I4/mmm (139)", "r²SCAN lattice constants, Å": [3.204, 3.204, 7.823], "r²SCAN bulk modulus, under a uniform stretch with no relaxation, GPa": 222, "supercell": "192 sites, about 15 Å or more from their images", "formation energy, eV per atom": {"r²SCAN": -0.46, "r²SCAN+rVV10": -0.49, "PBEsol": -0.6, "RPBE": -0.47}, "r²SCAN mean Bader charges, e": {"Mo": 0.13, "Si": -0.07}}, "forms": {"as an interstitial": {"solution energy, eV": {"from F₂ gas": {"static": {"r²SCAN": 2.34, "r²SCAN+rVV10": 2.32, "PBEsol": 2.53, "RPBE": 2.76}, "with zero-point energies": {"r²SCAN": 2.38, "r²SCAN+rVV10": 2.36, "PBEsol": 2.57, "RPBE": 2.8}}, "from HF, leaving H₂": {"static": {"r²SCAN": 5.16, "r²SCAN+rVV10": 5.14, "PBEsol": 5.33, "RPBE": 5.45}, "with zero-point energies": {"r²SCAN": 5.12, "r²SCAN+rVV10": 5.1, "PBEsol": 5.29, "RPBE": 5.42}}}, "agreement": "r²SCAN, r²SCAN+rVV10, PBEsol and RPBE put the static solution energy from F₂ gas from 2.32 to 2.76 eV, a spread of 19% of r²SCAN's value.", "log₁₀ of the solubility in this form": {"under F₂": {"100 °C": {"r²SCAN": -36.4, "r²SCAN+rVV10": -36.1, "PBEsol": -38.7, "RPBE": -42.0}, "400 °C": {"r²SCAN": -22.0, "r²SCAN+rVV10": -21.8, "PBEsol": -23.2, "RPBE": -25.1}, "800 °C": {"r²SCAN": -15.3, "r²SCAN+rVV10": -15.1, "PBEsol": -16.0, "RPBE": -17.2}}, "under HF and H₂": {"100 °C": {"r²SCAN": -73.8, "r²SCAN+rVV10": -73.4, "PBEsol": -75.8, "RPBE": -77.8}, "400 °C": {"r²SCAN": -42.9, "r²SCAN+rVV10": -42.7, "PBEsol": -43.9, "RPBE": -45.1}, "800 °C": {"r²SCAN": -28.5, "r²SCAN+rVV10": -28.3, "PBEsol": -29.1, "RPBE": -29.8}}}, "r²SCAN's lowest form": {"form": "The guest lies 0.93 Å from the nearest site, which is one of Si.", "guest's nearest atoms' distances, Å": {"Si": [1.57], "Mo": [1.98]}, "guest's Bader charge, e": -0.97, "guest's Bader volume, Å³": 8.3, "quanta of the guest's vibrations, meV": [21, 21, 109], "relaxation volume, Å³": 16.2, "strain energy of the fixed cell, eV": 0.07, "atoms around the guest (x y z from it, Å)": "Si 0.00 0.00 1.57; Mo 0.00 0.00 -1.98; Si 1.73 -1.73 -0.43; Si 1.73 1.73 -0.43; Si -1.73 -1.73 -0.43; Si -1.73 1.73 -0.43; Mo 1.63 1.63 2.28; Mo -1.63 -1.63 2.28; Mo -1.63 1.63 2.28; Mo 1.63 -1.63 2.28; Si -3.16 0.00 0.94; Si 0.00 3.16 0.94; Si 3.16 0.00 0.94; Si 0.00 -3.16 0.94"}, "other low forms": [{"static energy over that form, eV": {"r²SCAN": 0.13, "r²SCAN+rVV10": 0.1, "PBEsol": 0.02, "RPBE": 0.08}, "in r²SCAN": {"form": "The guest lies 1.07 Å from the nearest site, which is one of Si.", "guest's nearest atoms' distances, Å": {"Si": [1.71], "Mo": [2.11, 2.11]}, "guest's Bader charge, e": -0.96, "guest's Bader volume, Å³": 7.8, "quanta of the guest's vibrations, meV": [45, 60, 60], "relaxation volume, Å³": 13.6, "strain energy of the fixed cell, eV": 0.05, "atoms around the guest (x y z from it, Å)": "Si 0.00 1.61 0.56; Mo 1.76 -0.60 -0.99; Mo -1.76 -0.60 -0.99; Si 0.00 -2.42 0.38; Si 1.72 -0.62 1.75; Si -1.72 -0.62 1.75; Si 0.00 1.04 -2.32; Si 0.00 -2.13 -2.20; Mo 0.00 1.05 2.98; Mo 1.63 2.63 -0.95; Mo -1.63 2.63 -0.95; Si -3.21 1.02 0.36; Si 3.21 1.02 0.36"}}]}, "at the Mo vacancy": {"lone vacancy's formation energy, eV": {"r²SCAN": 4.01, "r²SCAN+rVV10": 4.09, "PBEsol": 3.86, "RPBE": 3.62}, "solution energy, with the making of the vacancy, eV": {"from F₂ gas": {"static": {"r²SCAN": 2.05, "r²SCAN+rVV10": 2.04, "PBEsol": 2.12, "RPBE": 2.26}, "with zero-point energies": {"r²SCAN": 2.08, "r²SCAN+rVV10": 2.07, "PBEsol": 2.15, "RPBE": 2.3}}, "from HF, leaving H₂": {"static": {"r²SCAN": 4.87, "r²SCAN+rVV10": 4.86, "PBEsol": 4.92, "RPBE": 4.96}, "with zero-point energies": {"r²SCAN": 4.82, "r²SCAN+rVV10": 4.81, "PBEsol": 4.87, "RPBE": 4.91}}}, "binding energy, eV": {"static": {"r²SCAN": 4.3, "r²SCAN+rVV10": 4.36, "PBEsol": 4.27, "RPBE": 4.12}, "with zero-point energies": {"r²SCAN": 4.31, "r²SCAN+rVV10": 4.37, "PBEsol": 4.28, "RPBE": 4.13}}, "agreement": "r²SCAN, r²SCAN+rVV10, PBEsol and RPBE put the static binding energy from 4.12 to 4.36 eV, a spread of 6% of r²SCAN's value.", "log₁₀ of the vacancies per host atom that would trap half of the guests": {"100 °C": {"r²SCAN": -58.5, "r²SCAN+rVV10": -59.4, "PBEsol": -57.9, "RPBE": -56.1}, "400 °C": {"r²SCAN": -32.5, "r²SCAN+rVV10": -33.0, "PBEsol": -32.1, "RPBE": -31.1}, "800 °C": {"r²SCAN": -20.5, "r²SCAN+rVV10": -20.7, "PBEsol": -20.2, "RPBE": -19.6}}, "in r²SCAN": {"form": "The guest lies 1.19 Å from the nearest site, which is one of Mo. Site with no atom of its own within 0.7 Å: Mo (1.2 Å from the guest).", "guest's nearest atoms' distances, Å": {"Si": [1.68]}, "guest's Bader charge, e": -0.94, "guest's Bader volume, Å³": 10.0, "quanta of the guest's vibrations, meV": [30, 30, 66], "relaxation volume, Å³": 3.4, "strain energy of the fixed cell, eV": 0.0, "atoms around the guest (x y z from it, Å)": "Si 0.00 0.00 -1.68; Si -1.72 -1.72 -0.07; Si 1.72 1.72 -0.07; Si -1.72 1.72 -0.07; Si 1.72 -1.72 -0.07; Si -1.54 1.54 2.42; Si 1.54 -1.54 2.42; Si -1.54 -1.54 2.42; Si 1.54 1.54 2.42; Mo -3.21 0.00 1.19; Mo 0.00 3.21 1.19; Mo 3.21 0.00 1.19; Mo 0.00 -3.21 1.19; Si 3.18 0.00 -1.41; Si 0.00 -3.18 -1.41; Si -3.18 0.00 -1.41; Si 0.00 3.18 -1.41"}}, "at the Si vacancy": {"lone vacancy's formation energy, eV": {"r²SCAN": 2.37, "r²SCAN+rVV10": 2.5, "PBEsol": 2.59, "RPBE": 2.14}, "solution energy, with the making of the vacancy, eV": {"from F₂ gas": {"static": {"r²SCAN": 0.53, "r²SCAN+rVV10": 0.54, "PBEsol": 0.87, "RPBE": 0.85}, "with zero-point energies": {"r²SCAN": 0.54, "r²SCAN+rVV10": 0.55, "PBEsol": 0.89, "RPBE": 0.87}}, "from HF, leaving H₂": {"static": {"r²SCAN": 3.36, "r²SCAN+rVV10": 3.36, "PBEsol": 3.67, "RPBE": 3.55}, "with zero-point energies": {"r²SCAN": 3.29, "r²SCAN+rVV10": 3.29, "PBEsol": 3.61, "RPBE": 3.48}}}, "binding energy, eV": {"static": {"r²SCAN": 4.18, "r²SCAN+rVV10": 4.28, "PBEsol": 4.25, "RPBE": 4.05}, "with zero-point energies": {"r²SCAN": 4.21, "r²SCAN+rVV10": 4.31, "PBEsol": 4.28, "RPBE": 4.07}}, "agreement": "r²SCAN, r²SCAN+rVV10, PBEsol and RPBE put the static binding energy from 4.05 to 4.28 eV, a spread of 6% of r²SCAN's value.", "log₁₀ of the vacancies per host atom that would trap half of the guests": {"100 °C": {"r²SCAN": -57.1, "r²SCAN+rVV10": -58.4, "PBEsol": -57.8, "RPBE": -55.2}, "400 °C": {"r²SCAN": -31.8, "r²SCAN+rVV10": -32.5, "PBEsol": -32.1, "RPBE": -30.7}, "800 °C": {"r²SCAN": -20.0, "r²SCAN+rVV10": -20.4, "PBEsol": -20.2, "RPBE": -19.3}}, "in r²SCAN": {"form": "The guest is on a site of Si, 0.51 Å from its centre.", "guest's nearest atoms' distances, Å": {"Mo": [2.14], "Si": [2.49, 2.49, 2.49, 2.49]}, "guest's Bader charge, e": -0.78, "guest's Bader volume, Å³": 9.5, "quanta of the guest's vibrations, meV": [22, 22, 47], "relaxation volume, Å³": 1.2, "strain energy of the fixed cell, eV": 0.0, "atoms around the guest (x y z from it, Å)": "Mo 0.00 0.00 2.14; Si -1.66 1.66 0.82; Si 1.66 -1.66 0.82; Si -1.66 -1.66 0.82; Si 1.66 1.66 0.82; Mo 1.66 -1.66 -1.83; Mo -1.66 -1.66 -1.83; Mo 1.66 1.66 -1.83; Mo -1.66 1.66 -1.83; Si 0.00 0.00 -2.99; Si -3.13 0.00 -0.52; Si 0.00 3.13 -0.52; Si 3.13 0.00 -0.52; Si 0.00 -3.13 -0.52"}}}, "notes_on_the_results": {"doubts": ["Vacancies' energies converge slowly with the cell's size in MoSi₂ and WSi₂. "]}, "run_times": ["a perfect crystal, relaxed in r²SCAN in VASP, 4 runs (1 to 3 atoms): 74 to 603 s each on 32 vCPUs (AMD EPYC, Intel Xeon).", "a perfect crystal, relaxed in PBEsol in VASP, 3 runs (1 to 3 atoms): 35 to 330 s each on 32 vCPUs (AMD EPYC).", "a perfect crystal, relaxed in RPBE in VASP, 3 runs (1 to 3 atoms): 33 to 336 s each on 32 vCPUs (AMD EPYC, Intel Xeon).", "a perfect crystal, relaxed in r²SCAN+rVV10 in VASP, 3 runs (1 to 3 atoms): 50 to 656 s each on 32 vCPUs (AMD EPYC).", "a reference gas, relaxed in r²SCAN in VASP, with its vibrations, 3 runs (2 atoms): 197 to 355 s each on 16 vCPUs (AMD EPYC, Intel Xeon).", "a reference gas, relaxed in PBEsol in VASP, with its vibrations, 3 runs (2 atoms): 142 to 195 s each on 16 vCPUs (AMD EPYC, Intel Xeon).", "a reference gas, relaxed in RPBE in VASP, with its vibrations, 3 runs (2 atoms): 90 to 153 s each on 16 vCPUs (AMD EPYC).", "a reference gas, relaxed in r²SCAN+rVV10 in VASP, with its vibrations, 3 runs (2 atoms): 550 to 829 s each on 16 vCPUs (AMD EPYC).", "single points in r²SCAN and r²SCAN+rVV10 in VASP, with Bader charges by critic2, and r²SCAN's levels on the fine mesh, 10 runs (191 to 193 atoms): 4,052 to 14,852 s each on 32 vCPUs (AMD EPYC, Intel Xeon).", "a PBEsol single point in VASP, on the coarse mesh, 10 runs (191 to 193 atoms): 1,599 to 2,960 s each on 16 vCPUs (AMD EPYC).", "a RPBE single point in VASP, on the coarse mesh, 10 runs (191 to 193 atoms): 1,769 to 2,869 s each on 16 vCPUs (AMD EPYC, Intel Xeon).", "a search for forms and paths with the learned potential PET-MAD-S 1.6, which only proposes structures (193 atoms): 2,573 s on 8 vCPUs (Intel Xeon).", "a search for forms and paths with the learned potential PET-OMAD-S 1.0, which only proposes structures (193 atoms): 2,297 s on 8 vCPUs (AMD EPYC).", "the choice of the next runs, with any further paths from the learned potential PET-MAD-S 1.6, 5 runs: 1 to 3 s each on 4 vCPUs (AMD EPYC, Intel Xeon).", "a r²SCAN single point in VASP, to screen a proposed structure, 21 runs (191 to 193 atoms): 1,183 to 4,494 s each on 16 vCPUs (AMD EPYC, Intel Xeon).", "a r²SCAN relaxation in VASP, with the guest's force constants, 6 runs (192 to 193 atoms): 6,165 to 15,188 s each on 32 vCPUs (AMD EPYC, Intel Xeon).", "a r²SCAN search for a saddle in VASP, with the guest's force constants and a descent to its ends, 4 runs (193 atoms): 11,456 to 30,378 s each on 32 vCPUs (AMD EPYC, Intel Xeon).", "a r²SCAN search for a saddle in VASP, from an elastic band, with the guest's force constants and a descent to its ends (193 atoms): 55,200 s on 32 vCPUs (AMD EPYC).", "PBEsol single points in VASP, with and without spin, 4 runs (192 to 193 atoms): 4,450 to 8,224 s each on 16 vCPUs (AMD EPYC, Intel Xeon).", "a search for single sites' forms with the learned potential PET-MAD-S 1.6, which only proposes structures, 2 runs (191 atoms): 573 to 1,244 s each on 4 vCPUs (AMD EPYC).", "a search for single sites' forms with the learned potential PET-OMat-S 1.0, which only proposes structures, 2 runs (191 atoms): 472 to 857 s each on 4 vCPUs (AMD EPYC).", "a r²SCAN relaxation in VASP, 2 runs (191 atoms): 2,771 to 3,642 s each on 32 vCPUs (Intel Xeon).", "a search for the guest's forms at a vacancy with the learned potential PET-MAD-S 1.6, which only proposes structures, 4 runs (192 atoms): 288 to 842 s each on 8 vCPUs (AMD EPYC, Intel Xeon).", "a search for the guest's forms at a vacancy with the learned potential PET-OMAD-S 1.0, which only proposes structures, 2 runs (192 atoms): 175 to 247 s each on 8 vCPUs (AMD EPYC, Intel Xeon)."]}